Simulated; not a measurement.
{"material": "Fddd TiGe₂(111) on Pnma LaScO₃(111)", "family": "metals on semiconductors and insulators", "design": {"substrate": "LaScO3", "film": "TiGe2", "fit": 1}, "method": "One abrupt interface between two stoichiometric slabs in vacuum, at 0 K, with the film strained to the substrate. Indices are on the axes of each space group's standard setting. Each crystal was relaxed beforehand in r²SCAN+rVV10 in VASP. The learned potential PET-MAD ranked its faces and endings, and with D3 chose the arrangement, and but for magnetic metals and some other magnets set the film's thinning and inner displacements and each slab's far face, which DFT holds as they are. r²SCAN+rVV10 in our DFT code (PAW, 480 eV, dipole correction) relaxed up to 6 Å on each side of the interface, and the same atoms of each slab alone, for up to three pairs of endings. The values are those of the pair with the highest work of separation less the cost of its two cuts, which is the potential's less what the bare slabs gain in DFT. Band edges are those of the unstrained bulk crystals in HSE06, plus any spin–orbit shift from r²SCAN in VASP, lined up by the atoms' potentials in each slab's middle, and followed to the interface along any field there.", "check_against_measurements": {"summary": "The barriers were compared with published measurements on 249 pairs, whatever face was measured and with a pair's two barriers related by its measured gap, and were 0.45 eV off for electrons and 0.53 for holes (root mean square), with the largest misses on wide gaps. Their differences between two substrates under one metal beat predicting none, though for electrons only narrowly without the gaps of over 5 eV, but those between two metals on one substrate didn't: they were 0.44 eV off against 0.38, though 70% of those measured at 0.2 eV or more had the right sign. The works were compared with those of 62 pairs, mostly from liquid drops on ceramics or glass and then raised by 28% (the median by which the solid metals' calculated surface energies exceed their liquids' measured surface tensions), and were 0.76 J/m² too high on average, most of all on nitrides, SiC and diamond, and their differences were worse than predicting none (1.04 against 0.54 J/m²). The dipole is unchecked. Where two metals' barriers were calculated to differ by 0.65 eV or more, the measured difference was typically a third of that, so a ranking of metals is the calculation's, and may not hold in real contacts. The 25 electron barriers that were calculated at 0.6 eV or less, with 1.5 eV or more for holes, were 0.5 eV too low on average. About a fifth of the library was added after this comparison: most of its magnets, ordered alloys and semimetals, every crystal of over 24 atoms, and those with Pr, Nd or a noble gas. Eleven electron barriers with those metals, seven of them Cr's, were then 0.77 eV off, or 0.43 without Cr on BN, which was 2.2 eV too low. Three more were stopped unfinished.", "properties": {"electron barrier": {"bar": "missed, with an error in a change of substrate of 0.63 eV, against a bar of 0.40 and 1.31 for predicting no change", "least_change_taken_as_resolved": "0.65 eV"}, "hole barrier": {"bar": "missed, with an error in a change of substrate of 0.80 eV, against a bar of 0.40 and 1.71 for predicting no change", "least_change_taken_as_resolved": "0.8 eV"}}, "failed": {"a barrier's change between two metals on one substrate": "an error of 0.44 eV, against a bar of 0.40 and 0.38 for predicting no change", "work of separation": "an error in a change of 1.04 J/m², against a bar of 0.45 and 0.54 for predicting no change"}}, "known_limit": "Against measurements of liquid metals on crystals with a gap, this method's works of separation did worse than predicting no change. They are those of ideal, clean faces, and can be many times the measured ones, above all on diamond, SiC and nitrides.", "warnings": ["Nothing tests how far the two crystals would react in time, or whether this interface could be grown. Other faces, endings or oxygen contents can give very different values."], "caution": "Some of these results are doubtful; see the notes after them.", "substrate": {"formula": "LaScO3", "space_group": "Pnma", "lattice_lengths_A": [5.786, 8.083, 5.672], "face": "(111)", "cells_in_the_ending": 1, "outer_planes_before_relaxing": "LaO₂, Sc₂O at 0.6 Å, O₂ at 1.0 Å, La₂O at 1.4 Å (the cut goes through a plane of La₂O₂, and leaves it partly filled, with LaO₂)", "on_the_relaxed_bare_face": "each element's outermost atom lies at a depth of 0.0 Å for La, 0.1 Å for O and 0.6 Å for Sc", "hse06_gap_eV": 5.84, "r2scan_rvv10_gap_without_spin_orbit_coupling_eV": 4.51, "spin_orbit_coupling_included": true, "bare_ionisation_energy_eV": 5.69, "bare_electron_affinity_eV": -0.15}, "film": {"formula": "TiGe2", "space_group": "Fddd", "lattice_lengths_A": [5.016, 8.589, 8.74], "face": "(111)", "cells_in_the_ending": 1, "outer_planes_before_relaxing": "Ge, Ge at 1.0 Å, Ti at 1.3 Å, Ti at 2.3 Å", "on_the_relaxed_bare_face": "each element's outermost atom lies at a depth of 0.0 Å for Ge and 1.1 Å for Ti", "note": "The lattice lengths are the unstrained crystal's, and the bare levels the strained film's.", "bare_work_function_eV": 4.46}, "fit": "3 cells of TiGe₂(111) on 1 of LaScO₃(111), with [2-1-1] along [10-1], in 73.3 Å² and 154 atoms; the film is strained by +2.4% and −1.6% in the plane and +0.3% along its normal", "values": {"electron_barrier_eV": 2.69, "hole_barrier_eV": 3.15, "work_of_separation_J_per_m2": 0.99, "shortest_distance_across_A": 1.87, "interface_dipole_eV": 1.92}, "standard_errors": {"interface_dipole_eV": 0.04, "shortest_distance_across_A": 0.01}, "definitions": {"electron_barrier_eV": "The substrate's conduction edge less the Fermi level.", "hole_barrier_eV": "The Fermi level less the substrate's valence edge.", "work_of_separation_J_per_m2": "The energy to part the interface into two relaxed slabs, with the film still strained.", "shortest_distance_across_A": "The shortest distance between an atom of the substrate and one of the film.", "interface_dipole_eV": "How far joining raises the film's levels against the substrate's, from where a common vacuum level puts them.", "standard_errors": "Rough allowances for tied endings, a field in a slab, charge in r²SCAN's bands or a semimetal's gap on the k-mesh. They aren't statistical, and leave out the method's own error."}, "search": ["the learned potential PET-MAD, with D3's dispersion, relaxed 32 placings of 2 pairs of endings, and has a work of separation of 1.07 J/m² for this one", "LaScO₃ ends, before relaxing and in one cell of its face, in LaO₂, Sc₂O at 0.6 Å, O₂ at 1.0 Å, La₂O at 1.4 Å (the cut goes through a plane of La₂O₂, and leaves it partly filled, with LaO₂)", "TiGe₂ ends, before relaxing and in one cell of its face, in Ge, Ge at 1.0 Å, Ti at 1.3 Å, Ti at 2.3 Å"], "other_endings": ["in the same DFT with LaScO₃ ending in La, O at 0.4 Å, Sc₂O₂ at 0.9 Å, O₂ at 1.2 Å (the cut goes through a plane of La₂O, and leaves it partly filled, with La), which ranks 0.00 J/m² behind: electron barrier 2.70 eV, hole barrier 3.14 eV, dipole +2.00 eV and work of separation 0.98 J/m², with a bare ionisation energy of 5.60 eV for LaScO₃ and Ge–O nearest across (its joined cell's furthest atom, of Ge, moved 1.59 Å; less sure, for a rearranged joined cell)", "another pair of endings ties with the first, in this ranking or in the potential's alone, so its values could have come first"], "bonding": "shortest distance across 1.87 Å (Ti–O, the film's atom first); contacts within 1.17 times their covalent radii and 0.7 Å of both atoms' shortest: Ti–O 1.4 per nm² at 1.87 Å, Ge–O 1.4 per nm² at 1.88 Å, Ge–Sc 2.7 per nm² at 2.88–3.30 Å, Ge–La 5.5 per nm² at 3.20–3.67 Å, Ti–La 1.4 per nm² at 3.29 Å", "structure": {"cell_A": [[8.103, 0.0, 0.0], [3.971, 9.041, 0.0], [0.0, 0.0, 43.2]], "symbols": "La O O O Sc Sc O O O La La O O O Sc Sc O O O La La O O O Sc Sc O O O La La O O O Sc Sc O O O La La O O O Sc Sc O O O La La O O O Sc Sc O O O La La O O O Sc Sc O O O La La O O O Sc Sc O O O La La O O O Sc Sc O O O La La O O O Sc Sc O O O La Ge Ge Ti Ti Ge Ge Ge Ge Ti Ti Ge Ge Ge Ge Ti Ti Ge Ge Ge Ge Ti Ti Ge Ge Ge Ge Ti Ti Ge Ge Ge Ge Ti Ti Ge Ge Ge Ge Ti Ti Ge Ge Ge Ge Ti Ti Ge Ge Ge Ge Ti Ti Ge Ge", "substrate_atoms": 100, "positions_from_the_learned_potential_A": [[10.13, 6.59, 6.58], [3.48, 1.61, 6.9], [8.35, 7.85, 7.06], [9.73, 4.21, 6.8], [3.68, 3.56, 7.22], [7.79, 3.7, 7.39], [5.82, 3.21, 7.29], [11.47, 8.45, 7.29], [3.96, 5.56, 7.78], [5.65, 0.86, 7.92], [1.92, 0.75, 8.22], [9.84, 6.76, 8.88], [7.58, 5.15, 8.66], [8.27, 2.32, 8.68], [7.85, 7.22, 8.96], [3.75, 7.31, 9.01], [3.44, 3.14, 9.18], [4.02, 0.23, 9.46], [5.79, 7.52, 9.34], [9.82, 4.63, 9.85], [5.51, 4.63, 9.75], [11.33, 8.94, 10.17], [3.56, 5.95, 10.63], [5.82, 2.41, 10.65], [7.83, 1.8, 10.75], [3.82, 1.81, 10.8], [1.79, 1.29, 10.89], [8.11, 6.78, 11.03], [8.39, 3.73, 11.48], [6.02, 8.1, 11.8], [9.98, 8.06, 11.88], [5.83, 5.23, 12.06], [3.55, 3.4, 12.16], [4.22, 0.54, 12.39], [3.81, 5.44, 12.59], [7.86, 5.44, 12.59], [7.53, 1.31, 12.78], [4.07, 7.49, 13.01], [9.89, 5.66, 13.11], [5.74, 2.83, 13.29], [1.6, 2.79, 13.37], [7.33, 7.13, 13.73], [7.53, 4.15, 14.21], [1.86, 0.57, 14.26], [3.89, 0.02, 14.4], [7.94, 0.02, 14.4], [9.89, 8.51, 14.54], [4.22, 4.92, 14.59], [4.42, 1.94, 15.06], [10.15, 6.28, 15.42], [6.01, 6.24, 15.5], [1.86, 3.41, 15.68], [7.68, 1.58, 15.78], [4.22, 7.77, 16.02], [7.94, 3.63, 16.21], [3.89, 3.63, 16.21], [7.53, 8.53, 16.4], [8.2, 5.68, 16.64], [5.92, 3.84, 16.73], [1.77, 1.02, 16.91], [5.73, 0.98, 16.99], [3.36, 5.31, 17.36], [3.56, 2.34, 17.83], [9.96, 7.79, 17.88], [3.89, 7.24, 18.02], [7.94, 7.24, 18.02], [5.92, 6.69, 18.16], [8.36, 3.1, 18.21], [0.47, 0.12, 18.73], [6.18, 4.5, 19.06], [2.03, 4.43, 19.08], [5.98, 1.53, 19.35], [7.69, 8.82, 19.41], [8.39, 5.98, 19.61], [3.96, 1.83, 19.84], [8.03, 1.83, 19.85], [3.52, 6.7, 19.95], [4.22, 3.85, 20.21], [1.96, 2.0, 20.45], [9.89, 8.22, 20.46], [5.76, 8.2, 20.62], [7.49, 3.52, 20.9], [7.65, 0.56, 21.51], [5.99, 5.97, 21.31], [8.1, 5.43, 21.64], [3.91, 5.45, 21.56], [10.05, 4.78, 21.61], [4.29, 1.39, 22.0], [8.41, 7.44, 22.17], [2.34, 2.79, 22.73], [6.28, 2.76, 22.78], [6.03, 8.79, 23.12], [3.85, 7.1, 22.8], [4.43, 4.2, 23.15], [12.05, 8.99, 23.37], [8.06, 8.94, 23.34], [7.42, 4.75, 23.42], [8.46, 1.99, 23.82], [6.06, 0.44, 24.11], [5.81, 6.24, 23.84], [9.08, 4.92, 36.62], [1.15, 2.34, 36.01], [6.91, 3.51, 35.56], [7.59, 6.54, 34.69], [9.27, 4.52, 34.18], [6.02, 4.58, 33.39], [7.64, 2.53, 33.03], [8.43, 5.57, 32.01], [2.01, 3.56, 31.73], [6.87, 3.58, 30.8], [8.58, 1.62, 30.47], [9.38, 4.55, 29.46], [6.96, 5.55, 29.15], [7.71, 2.65, 28.3], [5.33, 3.63, 27.83], [1.96, 3.54, 26.98], [7.75, 4.73, 26.44], [8.14, 2.17, 25.68], [5.06, 1.91, 36.62], [9.2, 8.37, 36.01], [2.89, 0.5, 35.56], [3.57, 3.53, 34.69], [5.24, 1.51, 34.18], [2.0, 1.57, 33.39], [7.58, 8.55, 33.03], [4.4, 2.56, 32.01], [6.08, 0.55, 31.73], [2.85, 0.56, 30.76], [8.53, 7.67, 30.36], [5.39, 1.62, 29.47], [2.96, 2.51, 29.06], [7.66, 8.69, 28.07], [1.29, 0.64, 27.83], [5.99, 0.44, 25.97], [3.72, 1.78, 26.23], [7.94, 7.61, 25.83], [5.01, 7.93, 36.62], [5.17, 5.35, 36.01], [10.94, 6.53, 35.56], [7.65, 0.52, 34.69], [5.19, 7.53, 34.18], [10.05, 7.6, 33.39], [3.56, 5.54, 33.03], [4.35, 8.58, 32.01], [6.03, 6.58, 31.73], [10.88, 6.6, 30.72], [4.49, 4.61, 30.47], [5.32, 7.64, 29.46], [10.96, 8.61, 28.86], [3.67, 5.67, 28.31], [9.34, 6.6, 27.84], [5.95, 6.52, 27.07], [3.81, 7.83, 26.33], [3.71, 5.09, 25.9]], "relaxed_positions_A": [[10.13, 6.59, 6.58], [3.48, 1.61, 6.9], [8.35, 7.85, 7.06], [9.73, 4.21, 6.8], [3.68, 3.56, 7.22], [7.79, 3.7, 7.39], [5.82, 3.21, 7.29], [11.47, 8.45, 7.29], [3.96, 5.56, 7.78], [5.65, 0.86, 7.92], [1.92, 0.75, 8.22], [9.84, 6.76, 8.88], [7.58, 5.15, 8.66], [8.27, 2.32, 8.68], [7.85, 7.22, 8.96], [3.75, 7.31, 9.01], [3.44, 3.14, 9.18], [4.02, 0.23, 9.46], [5.79, 7.52, 9.34], [9.82, 4.63, 9.85], [5.51, 4.63, 9.75], [11.33, 8.94, 10.17], [3.56, 5.95, 10.63], [5.82, 2.41, 10.65], [7.83, 1.8, 10.75], [3.82, 1.81, 10.8], [1.79, 1.29, 10.89], [8.11, 6.78, 11.03], [8.39, 3.73, 11.48], [6.02, 8.1, 11.8], [9.98, 8.06, 11.88], [5.83, 5.23, 12.06], [3.55, 3.4, 12.16], [4.22, 0.54, 12.39], [3.81, 5.44, 12.59], [7.86, 5.44, 12.59], [7.53, 1.31, 12.78], [4.07, 7.49, 13.01], [9.89, 5.66, 13.11], [5.74, 2.83, 13.29], [1.6, 2.79, 13.37], [7.33, 7.13, 13.73], [7.53, 4.15, 14.21], [1.86, 0.57, 14.26], [3.89, 0.02, 14.4], [7.94, 0.02, 14.4], [9.89, 8.51, 14.54], [4.22, 4.92, 14.59], [4.42, 1.94, 15.06], [10.15, 6.28, 15.42], [6.01, 6.24, 15.5], [1.86, 3.41, 15.68], [7.68, 1.58, 15.78], [4.22, 7.77, 16.02], [7.94, 3.63, 16.21], [3.89, 3.63, 16.21], [7.53, 8.53, 16.4], [8.2, 5.68, 16.64], [5.92, 3.84, 16.73], [1.77, 1.02, 16.91], [5.73, 0.98, 16.99], [3.36, 5.31, 17.36], [3.56, 2.34, 17.83], [9.96, 7.79, 17.88], [3.89, 7.24, 18.02], [7.94, 7.24, 18.02], [5.92, 6.69, 18.16], [8.36, 3.1, 18.21], [0.45, 0.12, 18.72], [6.18, 4.5, 19.07], [2.03, 4.43, 19.09], [5.98, 1.55, 19.35], [7.68, 8.83, 19.4], [8.39, 5.99, 19.62], [3.96, 1.83, 19.85], [8.03, 1.83, 19.85], [3.51, 6.7, 19.96], [4.22, 3.84, 20.23], [1.95, 1.99, 20.44], [9.88, 8.23, 20.47], [5.76, 8.2, 20.64], [7.51, 3.52, 20.91], [7.64, 0.58, 21.51], [5.98, 5.96, 21.31], [8.1, 5.44, 21.65], [3.9, 5.45, 21.58], [10.05, 4.79, 21.62], [4.3, 1.37, 22.0], [8.38, 7.45, 22.16], [2.32, 2.78, 22.72], [6.26, 2.76, 22.77], [6.02, 8.84, 23.12], [3.86, 7.11, 22.8], [4.41, 4.2, 23.17], [12.04, 9.01, 23.37], [8.07, 8.94, 23.35], [7.41, 4.75, 23.41], [8.45, 2.0, 23.87], [6.06, 0.44, 24.13], [5.82, 6.24, 23.84], [9.15, 4.91, 36.66], [1.21, 2.33, 36.05], [6.98, 3.5, 35.6], [7.66, 6.53, 34.73], [9.33, 4.51, 34.22], [6.09, 4.57, 33.43], [7.7, 2.51, 33.07], [8.5, 5.56, 32.05], [2.07, 3.55, 31.77], [6.92, 3.56, 30.84], [8.61, 1.6, 30.49], [9.36, 4.53, 29.5], [6.99, 5.55, 29.18], [7.73, 2.65, 28.34], [5.37, 3.63, 27.86], [1.93, 3.55, 27.02], [7.73, 4.75, 26.49], [8.05, 2.22, 25.7], [5.13, 1.89, 36.66], [9.26, 8.36, 36.05], [2.95, 0.49, 35.6], [3.64, 3.52, 34.73], [5.31, 1.5, 34.22], [2.06, 1.56, 33.43], [7.65, 8.54, 33.07], [4.47, 2.55, 32.05], [6.15, 0.54, 31.77], [2.89, 0.56, 30.76], [8.55, 7.65, 30.38], [5.39, 1.59, 29.5], [2.97, 2.53, 29.09], [7.69, 8.74, 28.02], [1.31, 0.64, 27.84], [5.98, 0.47, 26.0], [3.68, 1.79, 26.25], [7.96, 7.51, 25.85], [5.07, 7.92, 36.66], [5.24, 5.34, 36.05], [11.0, 6.52, 35.6], [7.71, 0.5, 34.73], [5.26, 7.52, 34.22], [10.11, 7.58, 33.43], [3.63, 5.53, 33.07], [4.42, 8.57, 32.05], [6.1, 6.57, 31.77], [10.92, 6.59, 30.74], [4.53, 4.59, 30.49], [5.31, 7.64, 29.5], [10.99, 8.63, 28.93], [3.68, 5.62, 28.33], [9.39, 6.61, 27.87], [5.92, 6.55, 27.12], [3.72, 7.78, 26.43], [3.66, 5.08, 25.9]], "largest_force_eV_per_A": 0.05}, "notes_on_the_results": {"warnings": ["LaScO₃'s bare levels, and so the dipole, are those of its partly filled plane, and may be far from a real surface's. So may the line-up, where the crystals hardly bond."]}, "run_times": ["structure search with the learned potential PET-MAD and D3 (154 atoms): 278 s on 16 vCPUs (AMD EPYC).", "r²SCAN+rVV10 potentials and edges of a bulk crystal in our DFT code (20 atoms): 11 s on 16 vCPUs (AMD EPYC).", "HSE06 band edges of a bulk crystal in our DFT code (20 atoms): 10 s on 60 vCPUs (AMD EPYC).", "r²SCAN+rVV10 relaxation of a slab in our DFT code, 5 runs (54 to 154 atoms): 70 to 895 s each on 16 vCPUs (Intel Xeon).", "r²SCAN+rVV10 single point of a slab in our DFT code, 5 runs (54 to 154 atoms): 42 to 510 s each on 16 vCPUs (Intel Xeon)."]}